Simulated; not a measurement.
{"series": "Diffusion of Ag along grain boundaries of Mo (bcc)", "what_changes": "the boundary", "about": "These values are gathered from the members' own records, and the series may have further members that aren't given here. A pair of members is compared in the methods that have both. The methods disagree on it if two put it in opposite orders, each by more than any stated margin, and it's otherwise too close to tell if one is within that margin. Signs are counted likewise. A percentage is null where the mean size is within the margin. Agreement between methods doesn't show that they're right.", "quantities": [{"quantity": "activation energy in the easiest direction, in eV", "methods_and_checks": ["r²SCAN forms and saddles in the DFT code, from a learned potential's search, with the other methods as single points on those structures, scaled to their own lattices. They're at 0 K, with one defect in a small periodic cell. Each activation energy counts from the lowest state in its own cell, so a boundary that binds the mover can have a higher one than the crystal and still carry more. H, B, C, N and O were made to travel only as interstitials. This sort missed its lab check, of activation energies in metals. Differences between guests in one metal were off by 0.41 eV, or 148% of their measured size. Differences between metals' self-diffusion were off by 0.50 eV, or 54% of their measured size. Most guests' measurements are of the triple product, which includes segregation, and were compared with the route's top over the guest in the perfect crystal. The median of three of our higher-energy boundaries stood for a polycrystal. Each was taken in its easiest direction, though a real polycrystal needs the harder ones too."], "members": [{"member": "Σ3 (112)[1-10] symmetric tilt boundary", "r²SCAN": 3.75, "PBEsol": 3.67, "RPBE": 3.36}, {"member": "Σ5 (310)[001] symmetric tilt boundary", "r²SCAN": 2.53, "PBEsol": 2.45, "RPBE": 2.32}, {"member": "Σ3 (111)[1-10] symmetric tilt boundary", "r²SCAN": 2.31, "PBEsol": 2.13, "RPBE": 2.04}, {"member": "Σ9 (114)[1-10] symmetric tilt boundary", "r²SCAN": 2.26, "PBEsol": 2.21, "RPBE": 2.14}, {"member": "Σ5 (210)[001] symmetric tilt boundary", "note": "For Ag in place of Mo, with one Mo vacancy, at the boundary: in this narrow cell it can travel through its periodic image, by a closed row of displaced atoms or by leaving a part of itself behind, which is no lone defect's route. Such forms, and the hops whose proposed paths do so, were set aside. For Ag as an interstitial, or on a site beside an interstitial Mo atom, at the boundary: in this narrow cell it can travel through its periodic image, by a closed row of displaced atoms or by leaving a part of itself behind, which is no lone defect's route. Such forms, and the hops whose proposed paths do so, were set aside. ", "r²SCAN": 2.6, "PBEsol": 2.59, "RPBE": 2.51}], "agreement": {"margin": 0.05, "all methods": {"on_each_member's_sign": {"agree": 5, "disagree": 0}, "on_each_pair's_order": {"agree": 9, "disagree": 0, "too_close_to_tell": 1}}, "PBEsol against r²SCAN": {"on_each_member's_sign": {"agree": 5, "disagree": 0}, "on_each_pair's_order": {"agree": 9, "disagree": 0, "too_close_to_tell": 1}, "mean_difference": -0.08, "mean_absolute_difference_as_percent_of_the_mean_size": 3.0, "mean_absolute_difference_in_changes_between_members_as_percent_of_their_mean_size": 11.3}, "RPBE against r²SCAN": {"on_each_member's_sign": {"agree": 5, "disagree": 0}, "on_each_pair's_order": {"agree": 9, "disagree": 0, "too_close_to_tell": 1}, "mean_difference": -0.216, "mean_absolute_difference_as_percent_of_the_mean_size": 8.0, "mean_absolute_difference_in_changes_between_members_as_percent_of_their_mean_size": 22.9}}}, {"quantity": "segregation energy of the lowest state, in eV (negative where it's bound)", "methods_and_checks": ["r²SCAN forms and saddles in the DFT code, from a learned potential's search, with the other methods as single points on those structures, scaled to their own lattices. They're at 0 K, with one defect in a small periodic cell. Each activation energy counts from the lowest state in its own cell, so a boundary that binds the mover can have a higher one than the crystal and still carry more. H, B, C, N and O were made to travel only as interstitials. This sort missed its lab check, of activation energies in metals. Differences between guests in one metal were off by 0.41 eV, or 148% of their measured size. Differences between metals' self-diffusion were off by 0.50 eV, or 54% of their measured size. Most guests' measurements are of the triple product, which includes segregation, and were compared with the route's top over the guest in the perfect crystal. The median of three of our higher-energy boundaries stood for a polycrystal. Each was taken in its easiest direction, though a real polycrystal needs the harder ones too."], "members": [{"member": "Σ3 (112)[1-10] symmetric tilt boundary", "r²SCAN": -0.39, "PBEsol": -0.37, "RPBE": -0.35}, {"member": "Σ5 (310)[001] symmetric tilt boundary", "r²SCAN": -0.73, "PBEsol": -0.67, "RPBE": -0.69}, {"member": "Σ3 (111)[1-10] symmetric tilt boundary", "r²SCAN": -1.31, "PBEsol": -1.16, "RPBE": -1.21}, {"member": "Σ9 (114)[1-10] symmetric tilt boundary", "r²SCAN": -1.35, "PBEsol": -1.25, "RPBE": -1.33}, {"member": "Σ5 (210)[001] symmetric tilt boundary", "note": "For Ag in place of Mo, with one Mo vacancy, at the boundary: in this narrow cell it can travel through its periodic image, by a closed row of displaced atoms or by leaving a part of itself behind, which is no lone defect's route. Such forms, and the hops whose proposed paths do so, were set aside. For Ag as an interstitial, or on a site beside an interstitial Mo atom, at the boundary: in this narrow cell it can travel through its periodic image, by a closed row of displaced atoms or by leaving a part of itself behind, which is no lone defect's route. Such forms, and the hops whose proposed paths do so, were set aside. ", "r²SCAN": -1.2, "PBEsol": -1.08, "RPBE": -1.14}], "agreement": {"margin": 0.05, "all methods": {"on_each_member's_sign": {"agree": 5, "disagree": 0}, "on_each_pair's_order": {"agree": 9, "disagree": 0, "too_close_to_tell": 1}}, "PBEsol against r²SCAN": {"on_each_member's_sign": {"agree": 5, "disagree": 0}, "on_each_pair's_order": {"agree": 9, "disagree": 0, "too_close_to_tell": 1}, "mean_difference": 0.09, "mean_absolute_difference_as_percent_of_the_mean_size": 9.0, "mean_absolute_difference_in_changes_between_members_as_percent_of_their_mean_size": 12.8}, "RPBE against r²SCAN": {"on_each_member's_sign": {"agree": 5, "disagree": 0}, "on_each_pair's_order": {"agree": 9, "disagree": 0, "too_close_to_tell": 1}, "mean_difference": 0.052, "mean_absolute_difference_as_percent_of_the_mean_size": 5.2, "mean_absolute_difference_in_changes_between_members_as_percent_of_their_mean_size": 7.2}}}, {"quantity": "activation energy in the easiest direction less the perfect crystal's, in eV", "methods_and_checks": ["r²SCAN forms and saddles in the DFT code, from a learned potential's search, with the other methods as single points on those structures, scaled to their own lattices. They're at 0 K, with one defect in a small periodic cell. Each activation energy counts from the lowest state in its own cell, so a boundary that binds the mover can have a higher one than the crystal and still carry more. H, B, C, N and O were made to travel only as interstitials. This sort missed its lab check, of activation energies in metals. Differences between guests in one metal were off by 0.41 eV, or 148% of their measured size. Differences between metals' self-diffusion were off by 0.50 eV, or 54% of their measured size. Most guests' measurements are of the triple product, which includes segregation, and were compared with the route's top over the guest in the perfect crystal. The median of three of our higher-energy boundaries stood for a polycrystal. Each was taken in its easiest direction, though a real polycrystal needs the harder ones too."], "members": [{"member": "Σ3 (112)[1-10] symmetric tilt boundary", "r²SCAN": -0.21, "PBEsol": -0.13, "RPBE": -0.16}, {"member": "Σ5 (310)[001] symmetric tilt boundary", "r²SCAN": -1.42, "PBEsol": -1.35, "RPBE": -1.21}, {"member": "Σ3 (111)[1-10] symmetric tilt boundary", "r²SCAN": -1.65, "PBEsol": -1.66, "RPBE": -1.49}, {"member": "Σ9 (114)[1-10] symmetric tilt boundary", "r²SCAN": -1.69, "PBEsol": -1.59, "RPBE": -1.39}, {"member": "Σ5 (210)[001] symmetric tilt boundary", "note": "For Ag in place of Mo, with one Mo vacancy, at the boundary: in this narrow cell it can travel through its periodic image, by a closed row of displaced atoms or by leaving a part of itself behind, which is no lone defect's route. Such forms, and the hops whose proposed paths do so, were set aside. For Ag as an interstitial, or on a site beside an interstitial Mo atom, at the boundary: in this narrow cell it can travel through its periodic image, by a closed row of displaced atoms or by leaving a part of itself behind, which is no lone defect's route. Such forms, and the hops whose proposed paths do so, were set aside. ", "r²SCAN": -1.36, "PBEsol": -1.2, "RPBE": -1.02}], "agreement": {"margin": 0.05, "all methods": {"on_each_member's_sign": {"agree": 5, "disagree": 0}, "on_each_pair's_order": {"agree": 9, "disagree": 0, "too_close_to_tell": 1}}, "PBEsol against r²SCAN": {"on_each_member's_sign": {"agree": 5, "disagree": 0}, "on_each_pair's_order": {"agree": 9, "disagree": 0, "too_close_to_tell": 1}, "mean_difference": 0.08, "mean_absolute_difference_as_percent_of_the_mean_size": 6.6, "mean_absolute_difference_in_changes_between_members_as_percent_of_their_mean_size": 11.4}, "RPBE against r²SCAN": {"on_each_member's_sign": {"agree": 5, "disagree": 0}, "on_each_pair's_order": {"agree": 9, "disagree": 0, "too_close_to_tell": 1}, "mean_difference": 0.212, "mean_absolute_difference_as_percent_of_the_mean_size": 16.7, "mean_absolute_difference_in_changes_between_members_as_percent_of_their_mean_size": 22.2}}}, {"quantity": "activation energy of that mover's dilute flux in the easiest direction less the perfect crystal's, in eV (with the segregation energy counted)", "methods_and_checks": ["r²SCAN forms and saddles in the DFT code, from a learned potential's search, with the other methods as single points on those structures, scaled to their own lattices. They're at 0 K, with one defect in a small periodic cell. Each activation energy counts from the lowest state in its own cell, so a boundary that binds the mover can have a higher one than the crystal and still carry more. H, B, C, N and O were made to travel only as interstitials. This sort missed its lab check, of activation energies in metals. Differences between guests in one metal were off by 0.41 eV, or 148% of their measured size. Differences between metals' self-diffusion were off by 0.50 eV, or 54% of their measured size. Most guests' measurements are of the triple product, which includes segregation, and were compared with the route's top over the guest in the perfect crystal. The median of three of our higher-energy boundaries stood for a polycrystal. Each was taken in its easiest direction, though a real polycrystal needs the harder ones too."], "members": [{"member": "Σ3 (112)[1-10] symmetric tilt boundary", "r²SCAN": -0.6, "PBEsol": -0.49, "RPBE": -0.52}, {"member": "Σ5 (310)[001] symmetric tilt boundary", "r²SCAN": -2.15, "PBEsol": -2.02, "RPBE": -1.9}, {"member": "Σ3 (111)[1-10] symmetric tilt boundary", "r²SCAN": -2.96, "PBEsol": -2.82, "RPBE": -2.69}, {"member": "Σ9 (114)[1-10] symmetric tilt boundary", "r²SCAN": -3.05, "PBEsol": -2.84, "RPBE": -2.72}, {"member": "Σ5 (210)[001] symmetric tilt boundary", "note": "For Ag in place of Mo, with one Mo vacancy, at the boundary: in this narrow cell it can travel through its periodic image, by a closed row of displaced atoms or by leaving a part of itself behind, which is no lone defect's route. Such forms, and the hops whose proposed paths do so, were set aside. For Ag as an interstitial, or on a site beside an interstitial Mo atom, at the boundary: in this narrow cell it can travel through its periodic image, by a closed row of displaced atoms or by leaving a part of itself behind, which is no lone defect's route. Such forms, and the hops whose proposed paths do so, were set aside. ", "r²SCAN": -2.55, "PBEsol": -2.28, "RPBE": -2.16}], "agreement": {"margin": 0.05, "all methods": {"on_each_member's_sign": {"agree": 5, "disagree": 0}, "on_each_pair's_order": {"agree": 9, "disagree": 0, "too_close_to_tell": 1}}, "PBEsol against r²SCAN": {"on_each_member's_sign": {"agree": 5, "disagree": 0}, "on_each_pair's_order": {"agree": 9, "disagree": 0, "too_close_to_tell": 1}, "mean_difference": 0.172, "mean_absolute_difference_as_percent_of_the_mean_size": 7.6, "mean_absolute_difference_in_changes_between_members_as_percent_of_their_mean_size": 7.0}, "RPBE against r²SCAN": {"on_each_member's_sign": {"agree": 5, "disagree": 0}, "on_each_pair's_order": {"agree": 9, "disagree": 0, "too_close_to_tell": 1}, "mean_difference": 0.264, "mean_absolute_difference_as_percent_of_the_mean_size": 11.7, "mean_absolute_difference_in_changes_between_members_as_percent_of_their_mean_size": 12.3}}}]}